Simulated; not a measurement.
{"solid": "PtI4", "about": "A crystal that was tested as a rival to conductors in their atomic layer deposition. It may be unstable, or no solid at these temperatures. It was relaxed from a database's structure, with no shaking. No other forms were searched, so this needn't be the lowest or the usual one.", "method": "Plane-wave PAW DFT, with no Hubbard U or spin–orbit coupling. rev-vdW-DF2 made the structures, and the other functionals are single points on those. Each energy had a search for lower electronic states, and is extrapolated to no smearing. optB88-vdW is close kin to rev-vdW-DF2, so their agreement shows little, and RPBE has no dispersion, which leaves layered and molecular crystals strained or unbound. Every functional's thermal terms come from rev-vdW-DF2's harmonic phonons (by phonopy), at a fixed volume, with no electronic, magnetic or configurational entropy. Melting, sublimation and other changes of phase are ignored.", "lab_check": "This sort of solid hasn't been checked against measurements here.", "formation_in_eV_an_atom": {"from": "solid Pt and I₂ as an ideal gas at 1 bar", "static_energy": {"rev-vdW-DF2": -0.444, "r²SCAN+rVV10": -0.49, "optB88-vdW": -0.504, "RPBE": -0.106}, "agreement_on_that": "The methods agree on the sign, and range over 0.40 eV an atom, or 103% of their mean.", "enthalpy_at_298_K": {"rev-vdW-DF2": -0.428, "r²SCAN+rVV10": -0.474, "optB88-vdW": -0.488, "RPBE": -0.091}, "free_energy_at_200_°C": {"rev-vdW-DF2": -0.118, "r²SCAN+rVV10": -0.163, "optB88-vdW": -0.177, "RPBE": 0.22}, "free_energy_at_300_°C": {"rev-vdW-DF2": -0.055, "r²SCAN+rVV10": -0.1, "optB88-vdW": -0.114, "RPBE": 0.283}, "free_energy_at_400_°C": {"rev-vdW-DF2": 0.008, "r²SCAN+rVV10": -0.038, "optB88-vdW": -0.052, "RPBE": 0.345}}, "in_rev-vdW-DF2": {"space_group": "Pbca (61)", "volume_in_Å³_an_atom": 35.35, "shortest_distances_in_Å": {"I–I": 3.294, "I–Pt": 2.677}, "structure": {"cell": {"a_Å": 6.948, "b_Å": 12.9, "c_Å": 15.778, "alpha": 90.0, "beta": 90.0, "gamma": 90.0}, "fractional_positions": "Pt 0.5889 0.6705 0.6887; Pt 0.0889 0.8295 0.3113; Pt 0.9111 0.1705 0.6887; Pt 0.4111 0.3295 0.3113; Pt 0.4111 0.1705 0.8113; Pt 0.5889 0.8295 0.1887; Pt 0.9111 0.3295 0.1887; Pt 0.0889 0.6705 0.8113; I 0.2279 0.4474 0.1827; I 0.7523 0.4544 0.0725; I 0.5890 0.2869 0.6920; I 0.7477 0.5456 0.5725; I 0.2721 0.9474 0.1827; I 0.0658 0.2077 0.0664; I 0.4342 0.7923 0.5664; I 0.2477 0.5456 0.9275; I 0.0658 0.2923 0.5664; I 0.9110 0.7131 0.1920; I 0.5658 0.2923 0.9336; I 0.4342 0.7077 0.0664; I 0.2523 0.4544 0.4275; I 0.4110 0.7131 0.3080; I 0.2523 0.0456 0.9275; I 0.9110 0.7869 0.6920; I 0.5890 0.2131 0.1920; I 0.5658 0.2077 0.4336; I 0.0890 0.2131 0.3080; I 0.2279 0.0526 0.6827; I 0.7279 0.4474 0.3173; I 0.7523 0.0456 0.5725; I 0.7721 0.5526 0.8173; I 0.9342 0.7923 0.9336; I 0.2721 0.5526 0.6827; I 0.2477 0.9544 0.4275; I 0.4110 0.7869 0.8080; I 0.7279 0.0526 0.8173; I 0.9342 0.7077 0.4336; I 0.0890 0.2869 0.8080; I 0.7477 0.9544 0.0725; I 0.7721 0.9474 0.3173"}, "phonons": {"atoms_in_the_supercell": 80, "highest_in_cm⁻¹_with_no_LO–TO_splitting": 177, "zero_point_energy_in_eV_an_atom": 0.017, "entropy_at_298_K_in_J/K_a_mole_of_formula_units": 244.6}}, "Kohn–Sham_gap_in_eV_on_the_k-mesh,_which_can_miss_the_band_edges_or_a_crossing": {"rev-vdW-DF2": 0.7, "r²SCAN+rVV10": 0.86, "optB88-vdW": 0.71, "RPBE": 0.76}, "run_times": ["rev-vdW-DF2 relaxation of a crystal (40 atoms): 62 s on 16 vCPUs (AMD EPYC).", "rev-vdW-DF2 single point, with a search for lower electronic states (40 atoms): 96 s on 16 vCPUs (AMD EPYC).", "r²SCAN+rVV10 single point, with a search for lower electronic states (40 atoms): 135 s on 16 vCPUs (AMD EPYC).", "optB88-vdW single point, with a search for lower electronic states (40 atoms): 68 s on 16 vCPUs (AMD EPYC).", "RPBE single point, with a search for lower electronic states (40 atoms): 51 s on 16 vCPUs (AMD EPYC).", "rev-vdW-DF2 forces for phonopy's finite displacements, in the DFT code (80 atoms): 241 s on 16 vCPUs (AMD EPYC)."]}